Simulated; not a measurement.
{"title": "Diffusion of Cl through NbO-type WN, as an interstitial", "series": ["Cl in conducting nitrides, between the sites", "Light impurities in NbO-type WN, between the sites"], "method": "Plane-wave PAW DFT in VASP 6.6.1, in a neutral periodic cell of the ideal crystal, of fixed size, with no spin–orbit coupling. The supercells have no spin, though PBEsol tested the guest's main structures for a moment. The learned potentials PET-OMat-S 1.0 and PET-MAD-S 1.6 proposed structures and shaped the optimiser's steps, and give none of the values. r²SCAN relaxed them with quicker settings: a coarse 2×2×2 k-mesh, a smearing of 0.2 eV, a cutoff of 400 eV, and softer PAW datasets, some with fewer semicore shells. Those also gave the guest's force constants, by central differences with the host held still. Its final energies are single points at 500 eV, with the recommended or harder datasets, on a 5×5×5 mesh in the coarse mesh's density (Harris's energy), extrapolated from a smearing of 0.1 eV to none. For those each structure was given any symmetry that it had within 0.1 Å, and stretched to those datasets' lattice, which was relaxed at 800 eV. r²SCAN+rVV10, PBEsol and RPBE gave single points at those structures on the coarse mesh, stretched to each one's own lattice (for r²SCAN+rVV10 only to first order, by the pressure), and take r²SCAN's correction for the mesh and its force constants. Each relaxed its own gases and elements.", "search": "Between them the potentials found 74 forms and tried 306 paths. r²SCAN's runs on those that could matter numbered 90 for single points, 9 for relaxations and 8 for searches for saddles. Each new saddle that converged was followed down to its ends. Twenty random cases were searched again, harder and from another seed but with the same potentials. They gave no path that was over 0.02 eV (1%) lower. The guest may push out a host atom that stays near, but the crystal has no other defect. In a real film, grain boundaries are often much faster than the lattice.", "definitions": "A migration barrier is the highest saddle of the lowest path found on which the guest can travel without end in those directions, over its lowest form. Directions are on the conventional cell's three axes. The diffusivity is a lone interstitial's, from harmonic transition-state theory for each hop found, summed over the crystal's network of them. It counts only the guest's own vibrations, and leaves out the host's, tunnelling, recrossing, expansion, melting and changes of phase. The theory fails where a barrier is under a few kT, and an error of 0.1 eV is 0.75 decades at 400 °C. The activation energy and D₀ are those of the tangent to ln D against 1/kT. The permeability is the interstitials' steady flux times a film's thickness, with 1 bar of each named gas on one side and no guest on the other. It assumes a dilute solution, surfaces in equilibrium with the gases, and that no compound of the guest forms, so under a reactive gas it's only a coefficient, to be scaled down to the guest's real activity. A relaxation volume is the defect's swelling of the crystal at a fixed shape: the rise in the cell's pressure times its volume, over the bulk modulus for an even scaling of the perfect crystal. A free crystal's can differ much where the crystal is anisotropic or its atoms shift under pressure, and a small one even in sign. The strain energy is roughly what the even swelling would release, and hasn't been taken off.", "known_errors": "We found no sound measurement for this sort of guest and host, so these values are unchecked. In tests, a still finer mesh moved barriers by up to 0.04 eV (3%) in eight cases, harder datasets at 600 eV by up to 0.01 eV (1%) in six, and a self-consistent density by as much in five. The fine mesh's own correction can be 0.2 eV (about 10%), so the path that the coarse one chose may not be quite the lowest. The cell's size wasn't tested. Relaxation volumes come from the coarse mesh, and were up to 12% off for five interstitials, and probably about 20% for copper's vacancy, though one doubtful test gave 50%. A hop that seemed to lie well under the highest had only one single point, which can miss its top.", "doubts": ["Some of these results are doubtful; see the notes after them."], "host": {"name": "NbO-type WN", "structure": "NbO type, which is rock salt with ordered vacancies on a quarter of both sites", "space_group": "Pm-3m (221)", "r²SCAN lattice constants, Å": [4.107, 4.107, 4.107], "r²SCAN bulk modulus, under a uniform stretch with no relaxation, GPa": 372, "supercell": "96 sites, about 12 Å or more from their images", "formation energy, eV per atom": {"r²SCAN": -0.45, "r²SCAN+rVV10": -0.51, "PBEsol": -0.54, "RPBE": -0.23}, "r²SCAN mean Bader charges, e": {"W": 1.46, "N": -1.46}}, "traps": "In r²SCAN, the N vacancy binds this guest by 3.10 eV. In r²SCAN, the W vacancy binds this guest by 4.04 eV. That vacancy isn't a plain one: with the guest a host atom leaves its site. Such traps lower the effective diffusivity, but not the steady permeation by interstitials.", "values": {"migration barrier in all three dimensions, eV": {"static": {"r²SCAN": 5.73, "r²SCAN+rVV10": 5.59, "PBEsol": 4.84, "RPBE": 5.08}, "with zero-point energies": {"r²SCAN": 5.71, "r²SCAN+rVV10": 5.57, "PBEsol": 4.82, "RPBE": 5.06}}, "agreement": "r²SCAN, r²SCAN+rVV10, PBEsol and RPBE put the lowest static barrier from 4.84 to 5.73 eV, a spread of 16% of r²SCAN's value.", "diffusivity": {"log₁₀ D, with D in m²/s": {"100 °C": {"r²SCAN": -85.2, "r²SCAN+rVV10": -83.3, "PBEsol": -73.3, "RPBE": -76.5}, "400 °C": {"r²SCAN": -50.8, "r²SCAN+rVV10": -49.7, "PBEsol": -44.2, "RPBE": -46.0}, "800 °C": {"r²SCAN": -34.8, "r²SCAN+rVV10": -34.2, "PBEsol": -30.7, "RPBE": -31.8}}, "activation energy at 400 °C, eV": {"r²SCAN": 5.72, "r²SCAN+rVV10": 5.58, "PBEsol": 4.84, "RPBE": 5.08}, "log₁₀ D₀ at 400 °C, with D₀ in m²/s": {"r²SCAN": -8.0, "r²SCAN+rVV10": -8.0, "PBEsol": -8.0, "RPBE": -8.0}}, "log₁₀ of the permeability, in atoms m⁻¹ s⁻¹": {"under Cl₂": {"100 °C": {"r²SCAN": -101.4, "r²SCAN+rVV10": -97.4, "PBEsol": -89.3, "RPBE": -101.1}, "400 °C": {"r²SCAN": -48.7, "r²SCAN+rVV10": -46.5, "PBEsol": -42.0, "RPBE": -48.5}, "800 °C": {"r²SCAN": -24.3, "r²SCAN+rVV10": -22.8, "PBEsol": -20.0, "RPBE": -24.1}}, "under HCl and H₂": {"100 °C": {"r²SCAN": -114.7, "r²SCAN+rVV10": -110.6, "PBEsol": -102.1, "RPBE": -113.5}, "400 °C": {"r²SCAN": -56.3, "r²SCAN+rVV10": -54.0, "PBEsol": -49.3, "RPBE": -55.6}, "800 °C": {"r²SCAN": -29.1, "r²SCAN+rVV10": -27.7, "PBEsol": -24.8, "RPBE": -28.7}}}}, "the lowest form, in r²SCAN": {"form": "The guest is on a site of N, 0.02 Å from its centre. An atom of N (5.0 Å from the guest) lies off the sites, or shares one.", "guest's nearest atoms' distances, Å": {"W": [2.32, 2.32, 2.32, 2.32], "N": [2.89, 2.89, 2.89, 2.89, 2.91, 2.91, 2.92, 2.92]}, "guest's Bader charge, e": -0.79, "guest's Bader volume, Å³": 15.0, "quanta of the guest's vibrations, meV": [18, 56, 57], "relaxation volume, Å³": 15.0, "strain energy of the fixed cell, eV": 0.23, "atoms around the guest (x y z from it, Å)": "W -0.01 -0.02 -2.32; W -2.32 -0.02 -0.01; W 2.32 -0.02 0.01; W 0.01 -0.02 2.32; N 0.00 2.01 -2.07; N -2.07 2.01 0.00; N 2.08 2.01 0.00; N 0.00 2.01 2.08; N 0.00 -2.05 -2.07; N -2.07 -2.05 0.00; N 2.07 -2.05 0.01; N 0.01 -2.05 2.07; W 2.07 -1.91 2.07"}, "the highest saddle for travel in all three dimensions, in r²SCAN": {"on a hop in which": "an atom of N moves 0.65 Å", "form": "The guest lies 1.17 Å from the nearest site, which is one of N.", "guest's nearest atoms' distances, Å": {"N": [1.83, 2.34, 2.34], "W": [2.36, 2.36]}, "guest's Bader charge, e": -0.27, "guest's Bader volume, Å³": 11.6, "quanta of the guest's vibrations, meV": [33, 36, 44], "relaxation volume, Å³": 9.5, "strain energy of the fixed cell, eV": 0.1, "atoms around the guest (x y z from it, Å)": "N 0.17 1.81 0.17; N -2.13 -0.96 0.09; N 0.09 -0.96 -2.13; W -2.02 1.22 0.10; W 0.10 1.22 -2.02; N 0.09 -0.92 2.27; N 2.27 -0.92 0.09; W 0.09 1.17 2.25; W 2.25 1.17 0.09; N 0.09 -2.91 0.09; W -2.00 -0.93 -2.00; W -2.03 -0.91 2.16; W 2.16 -0.91 -2.03; W 2.20 -0.89 2.20"}, "path": {"about": "These hops can be repeated without end, with any steps between forms that differ by under 0.35 Å, which are taken to have no barrier and aren't listed. Energies here are r²SCAN's with the quicker settings, which can be 0.1 eV or more off, over form A, which is the lowest. A form with no energy wasn't fully relaxed in DFT, and its shape may be a learned potential's.", "forms": {"A": {"energy, eV": 0.0, "form": "The guest is on a site of N, 0.02 Å from its centre. An atom of N (5.0 Å from the guest) lies off the sites, or shares one.", "guest's nearest atoms' distances, Å": {"W": [2.32, 2.32, 2.32, 2.32], "N": [2.89, 2.89, 2.89, 2.89, 2.91, 2.91, 2.92, 2.92]}}, "B": {"energy, eV": null, "form": "The guest is on a site of N, 0.54 Å from its centre. Site with no atom of its own within 0.7 Å: N (3.3 Å from the guest). An atom of N (2.8 Å from the guest) lies off the sites, or shares one. An atom of N (3.8 Å from the guest) lies off the sites, or shares one.", "guest's nearest atoms' distances, Å": {"W": [2.35, 2.36, 2.37, 2.37], "N": [2.62, 2.63, 2.64, 2.64, 2.8]}}, "C": {"energy, eV": 3.89, "form": "The guest is on a site of N, 0.36 Å from its centre. Site with no atom of its own within 0.7 Å: N (3.2 Å from the guest). An atom of N (2.7 Å from the guest) lies off the sites, or shares one. An atom of N (3.7 Å from the guest) lies off the sites, or shares one.", "guest's nearest atoms' distances, Å": {"W": [2.33, 2.34, 2.35, 2.35], "N": [2.66, 2.67, 2.7, 2.7, 2.71]}}, "D": {"energy, eV": 4.94, "form": "The guest lies 1.24 Å from the nearest site, which is one of N. Site with no atom of its own within 0.7 Å: N (1.2 Å from the guest). An atom of N (2.2 Å from the guest) lies off the sites, or shares one.", "guest's nearest atoms' distances, Å": {"N": [2.22, 2.35, 2.35, 2.35, 2.35, 2.87], "W": [2.38, 2.38, 2.38, 2.38]}}, "E": {"energy, eV": 4.39, "form": "The guest lies 0.92 Å from the nearest site, which is one of N. Site with no atom of its own within 0.7 Å: N (0.9 Å from the guest). An atom of N (2.3 Å from the guest) lies off the sites, or shares one.", "guest's nearest atoms' distances, Å": {"N": [2.35, 2.43, 2.43, 2.52, 2.52], "W": [2.38, 2.38, 2.44, 2.44]}}, "F": {"energy, eV": null, "form": "The guest lies 0.92 Å from the nearest site, which is one of N. Site with no atom of its own within 0.7 Å: N (0.9 Å from the guest). An atom of N (2.4 Å from the guest) lies off the sites, or shares one.", "guest's nearest atoms' distances, Å": {"W": [2.38, 2.38, 2.41, 2.41], "N": [2.39, 2.46, 2.46, 2.54, 2.54]}}, "G": {"energy, eV": null, "form": "The guest is on a site of N, 0.5 Å from its centre. An atom of N (2.9 Å from the guest) lies off the sites, or shares one.", "guest's nearest atoms' distances, Å": {"W": [2.35, 2.35, 2.36, 2.36], "N": [2.65, 2.65, 2.66, 2.66, 2.94]}}, "H": {"energy, eV": 5.33, "form": "The guest lies 1.28 Å from the nearest site, which is one of N.", "guest's nearest atoms' distances, Å": {"N": [1.7]}}, "I": {"energy, eV": 5.02, "form": "The guest lies 1.7 Å from the nearest site, which is one of N.", "guest's nearest atoms' distances, Å": {"N": [2.14, 2.14, 2.14, 2.68, 2.68, 2.68], "W": [2.3, 2.3, 2.3]}}}, "hops": [{"from": "A", "to": "B", "top, eV": null, "note": "No saddle was shown to join these forms. The path is a learned potential's or a straight one, which DFT checked only by single points."}, {"from": "C", "to": "D", "in which": "an atom of N moves 1.66 Å", "top, eV": 5.36}, {"from": "D", "to": "E", "in which": "an atom of N moves 1.3 Å", "top, eV": 5.37}, {"from": "F", "to": "G", "top, eV": null, "note": "No saddle was shown to join these forms. The path is a learned potential's or a straight one, which DFT checked only by single points."}, {"from": "G", "to": "G", "top, eV": null, "note": "No saddle was shown to join these forms. The path is a learned potential's or a straight one, which DFT checked only by single points."}, {"from": "G", "to": "F", "top, eV": null, "note": "No saddle was shown to join these forms. The path is a learned potential's or a straight one, which DFT checked only by single points."}, {"from": "E", "to": "D", "in which": "an atom of N moves 1.3 Å", "top, eV": 5.37}, {"from": "D", "to": "H", "in which": "an atom of N moves 0.65 Å", "top, eV": 5.59}, {"from": "H", "to": "I", "in which": "the guest moves 0.49 Å", "top, eV": 5.36}, {"from": "I", "to": "H", "in which": "the guest moves 0.49 Å", "top, eV": 5.36}, {"from": "H", "to": "D", "in which": "an atom of N moves 0.65 Å", "top, eV": 5.59}, {"from": "D", "to": "C", "in which": "an atom of N moves 1.66 Å", "top, eV": 5.36}, {"from": "B", "to": "A", "top, eV": null, "note": "No saddle was shown to join these forms. The path is a learned potential's or a straight one, which DFT checked only by single points."}]}, "notes_on_the_results": {"doubts": ["This crystal has empty places, and in the lowest interstitial at least one of its atoms has left its own site, which may take a high barrier. The values assume that such an atom stays near, though it may go off altogether and leave the guest with a vacancy. By the quicker settings, the guest in the undisturbed crystal lies about 5.0 eV higher, and would have a higher solution energy, a stronger binding to vacancies and perhaps a lower barrier, by up to that much.", "At a limiting saddle it's mostly the host's atoms that move, so its prefactor assumes a quantum of 20 meV for them.", "So high a barrier has many rival paths, and may be too high."]}, "run_times": ["a perfect crystal, relaxed in r²SCAN in VASP, 3 runs (1 to 6 atoms): 75 to 415 s each on 32 vCPUs (AMD EPYC).", "a perfect crystal, relaxed in PBEsol in VASP, 2 runs (1 to 6 atoms): 55 to 109 s each on 32 vCPUs (AMD EPYC).", "a perfect crystal, relaxed in RPBE in VASP, 2 runs (1 to 6 atoms): 168 to 188 s each on 32 vCPUs (AMD EPYC).", "a perfect crystal, relaxed in r²SCAN+rVV10 in VASP, 2 runs (1 to 6 atoms): 73 to 269 s each on 32 vCPUs (AMD EPYC).", "a reference gas, relaxed in r²SCAN in VASP, with its vibrations, 4 runs (2 atoms): 197 to 351 s each on 16 vCPUs (AMD EPYC).", "a reference gas, relaxed in PBEsol in VASP, with its vibrations, 4 runs (2 atoms): 118 to 195 s each on 16 vCPUs (AMD EPYC).", "a reference gas, relaxed in RPBE in VASP, with its vibrations, 4 runs (2 atoms): 90 to 185 s each on 16 vCPUs (AMD EPYC).", "a reference gas, relaxed in r²SCAN+rVV10 in VASP, with its vibrations, 4 runs (2 atoms): 550 to 1,448 s each on 16 vCPUs (AMD EPYC).", "single points in r²SCAN and r²SCAN+rVV10 in VASP, with Bader charges by critic2, and r²SCAN's levels on the fine mesh, 6 runs (96 to 97 atoms): 2,081 to 13,244 s each on 32 vCPUs (AMD EPYC, Intel Xeon).", "a PBEsol single point in VASP, on the coarse mesh, 6 runs (96 to 97 atoms): 477 to 863 s each on 16 vCPUs (AMD EPYC, Intel Xeon).", "a RPBE single point in VASP, on the coarse mesh, 6 runs (96 to 97 atoms): 663 to 1,710 s each on 16 vCPUs (AMD EPYC, Intel Xeon).", "a search for forms and paths with the learned potential PET-OMat-S 1.0, which only proposes structures (97 atoms): 1,866 s on 8 vCPUs (AMD EPYC).", "a search for forms and paths with the learned potential PET-MAD-S 1.6, which only proposes structures (97 atoms): 2,115 s on 8 vCPUs (AMD EPYC).", "the choice of the next runs, with any further paths from the learned potential PET-OMat-S 1.0, 25 runs: 5 to 432 s each on 4 vCPUs (AMD EPYC, Intel Xeon).", "a r²SCAN single point in VASP, to screen a proposed structure, 90 runs (97 atoms): 427 to 1,439 s each on 16 vCPUs (AMD EPYC, Intel Xeon).", "a r²SCAN relaxation in VASP, with the guest's force constants, 9 runs (97 atoms): 1,614 to 3,675 s each on 32 vCPUs (AMD EPYC, Intel Xeon).", "a r²SCAN search for a saddle in VASP, with the guest's force constants and a descent to its ends, 7 runs (97 atoms): 1,875 to 8,171 s each on 32 vCPUs (AMD EPYC, Intel Xeon).", "a r²SCAN search for a saddle in VASP, from an elastic band, with the guest's force constants and a descent to its ends (97 atoms): 27,490 s on 32 vCPUs (AMD EPYC).", "PBEsol single points in VASP, with and without spin, 2 runs (97 atoms): 1,336 to 1,433 s each on 16 vCPUs (AMD EPYC, Intel Xeon)."]}